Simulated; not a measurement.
{"formula": "FeGaV3Se8", "space_group": "R3m", "property": "magnetic ground state among collinear orders", "method": {"name": "r²SCAN", "program": "dft", "known_error": "On metals of V to Ni other than oxides and halides in our tests, it told rightly whether a magnet has a net moment or is an antiferromagnet in 82 of 96, made strong magnets' net moments 14% too large on average, and gave moments to 13 of 22 that have no magnetic order. Its competing phases and elements may have used any of our builds. Put on one zero, their energies agreed within 0.13 meV per atom in nine of ten, but about one magnetic run in fifty ended in another state."}, "notes": ["The moments are spins alone, and a site's is that within a sphere whose radius is about 0.4 of its atom's shortest bond.", "A label such as Se1 counts that element's sites, in the structure's order.", "Plain r²SCAN's moments in the antiferromagnetic metals that we tested were about right where the measured ones are large, but 1 to 2 μB too high where those are about 2 μB or less. Plain r²SCAN also gives moments, small or large, to many metals that have no magnetic order.", "Without a U, r²SCAN can turn an insulating sulfide or selenide with moments into a metal, as r²SCAN did GaV₄S₈ in our tests, though most such metals had no gap in HSE06 either."], "caution": "Some of these results are doubtful; see the notes after them.", "structure": {"cell": {"a": 7.25, "c": 17.756}, "sites": [["Fe", "3a", 0, 0, 0], ["Ga", "3a", 0, 0, 0.3959], ["V", "9b", 0.1437, 0.8563, 0.859], ["Se", "3a", 0, 0, 0.2591], ["Se", "3a", 0, 0, 0.7666], ["Se", "9b", 0.1514, 0.8486, 0.1064], ["Se", "9b", 0.1628, 0.8372, 0.6053]], "relaxed_in": "r²SCAN", "starting_structure": "a guess, made by putting other elements into another crystal's structure, and relaxing or resizing it with learned potentials"}, "values": {"magnetic_order": "antiferromagnetic", "kind_of_order_is_decided_in_this_method": false, "net_moment_μB_per_formula_unit": 0.0, "site_moments_μB": {"Fe": [2.87, -2.87], "V": [1.6, -1.6], "Se1": [0.07, -0.07], "Se2": [0.13, -0.13], "Se3": [0.06, -0.06], "Se4": [0.1, -0.1]}, "list_of_orders": [{"order": "the ground state's order (spins opposed in all of the Fe–V pairs at 3.09 Å and none at 4.16 Å)", "energy_meV_per_magnetic_atom": -113}, {"order": "Fe opposed to V (spins opposed in all of the Fe–V pairs at 3.09 Å and all at 4.16 Å)", "energy_meV_per_magnetic_atom": -112}, {"order": "parallel spins", "energy_meV_per_magnetic_atom": 0}, {"order": "spins opposed in none of the Fe–V pairs at 3.09 Å and all at 4.16 Å", "energy_meV_per_magnetic_atom": 12.6}]}, "ground_state": {"method": "r²SCAN", "program": "dft", "energy_above_hull_meV_per_atom": 0}, "notes_on_the_results": {"notes": ["By their coarse meshes of k-points, the list's energies can be several meV off.", "The magnetic order is undecided, since the lowest states are too close to rank with confidence. One of them has a net moment of 2.0 μB per formula unit, and the values are for another. Spins are opposed in all of the Fe–V pairs at 3.09 Å and in none of the V–V pairs at 3.12 Å. The spins form (001) layers 2.5 to 3.4 Å apart, two up and two down.", "This is the lowest state found from 25 collinear starts. The list's distances and energies, per Fe or V atom, are from rougher runs with fewer k-points, on one structure close to the final one. With the two compared states relaxed and with the full k-points, this state lies 66 meV per Fe or V atom below parallel spins. The list leaves out further states, from +26 up.", "The ground state's Fermi level lies about 0.3 eV below a gap of about 0.4 eV, with 2 holes between them for every 26 atoms."]}}